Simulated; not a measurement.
{"film": "NbAl3", "about": "The clean faces of a conductor for atomic layer deposition.", "method": "Plane-wave PAW DFT, with no Hubbard U or spin–orbit coupling. rev-vdW-DF2 made the structures, and the other functionals are single points on those. Each energy had a search for lower electronic states, and is extrapolated to no smearing. optB88-vdW is close kin to rev-vdW-DF2, so their agreement shows little, and RPBE has no dispersion, which leaves layered and molecular crystals strained or unbound. Each slab is at least 12 Å thick, with the same ending on both sides and its middle held, and was shaken and relaxed in the face's smallest cell, so no larger reconstruction was searched. optB88-vdW and RPBE have spin on a slab only where rev-vdW-DF2 found a moment. Only up to nine faces with the smallest cells were tried, and none whose two sides can't be alike. Surface energies are at the middle of the range of chemical potentials, whose limits are where the film lies beside its neighbours among the solids that were calculated, by each functional's static energies. The indices are those of a cell with sides of 3.842, 3.842 and 8.623 Å.", "lab_check": "These surface energies and work functions haven't been checked against measurements.", "crystal_in_rev-vdW-DF2": {"space_group": "I4/mmm (139)", "cell_of_the_indices": {"a_Å": 3.842, "b_Å": 3.842, "c_Å": 8.623, "alpha": 90.0, "beta": 90.0, "gamma": 90.0}}, "Al-poor_and_rich_neighbours": {"rev-vdW-DF2": ["Nb2Al", "Al"], "r²SCAN+rVV10": ["Nb2Al", "Al"], "optB88-vdW": ["Nb2Al", "Al"], "RPBE": ["Nb2Al", "Al"]}, "faces": [{"face": "(110), ending 2", "outer_planes_as_cut_with_their_depths_in_Å": "Al2 0.0; AlNb 1.4; Al2 2.7; AlNb 4.1", "cell_in_Å²": 23.4, "surface_energy_in_J/m²": {"rev-vdW-DF2": 1.51, "r²SCAN+rVV10": 1.68, "optB88-vdW": 1.38, "RPBE": 1.27}, "rev-vdW-DF2_at_the_Al-poor_and_rich_limits": [1.68, 1.34], "work_function_in_eV": {"rev-vdW-DF2": 4.06, "r²SCAN+rVV10": 4.02, "optB88-vdW": 4.06, "RPBE": 3.84}, "largest_move_in_rev-vdW-DF2_in_Å": 0.22}, {"face": "(103), ending 4", "outer_planes_as_cut_with_their_depths_in_Å": "Al 0.0; Al 0.6; Al 1.2; Nb 1.7", "cell_in_Å²": 27.6, "surface_energy_in_J/m²": {"rev-vdW-DF2": 1.83, "r²SCAN+rVV10": 2.06, "optB88-vdW": 1.7, "RPBE": 1.62}, "rev-vdW-DF2_at_the_Al-poor_and_rich_limits": [2.05, 1.62], "work_function_in_eV": {"rev-vdW-DF2": 3.97, "r²SCAN+rVV10": 3.91, "optB88-vdW": 3.99, "RPBE": 3.74}, "largest_move_in_rev-vdW-DF2_in_Å": 0.29, "magnetic_in": ["r²SCAN+rVV10"]}, {"face": "(112)", "outer_planes_as_cut_with_their_depths_in_Å": "Al3Nb 0.0; Al3Nb 2.3; Al3Nb 4.6; Al3Nb 6.9", "cell_in_Å²": 27.7, "surface_energy_in_J/m²": {"rev-vdW-DF2": 1.85, "r²SCAN+rVV10": 2.03, "optB88-vdW": 1.73, "RPBE": 1.54}, "work_function_in_eV": {"rev-vdW-DF2": 4.45, "r²SCAN+rVV10": 4.37, "optB88-vdW": 4.44, "RPBE": 4.17}, "largest_move_in_rev-vdW-DF2_in_Å": 0.23}, {"face": "(211), ending 4", "outer_planes_as_cut_with_their_depths_in_Å": "Al 0.0; Al 0.4; Al 0.8; Nb 1.3", "cell_in_Å²": 37.8, "surface_energy_in_J/m²": {"rev-vdW-DF2": 1.88, "r²SCAN+rVV10": 2.1, "optB88-vdW": 1.75, "RPBE": 1.65}, "rev-vdW-DF2_at_the_Al-poor_and_rich_limits": [2.04, 1.72], "work_function_in_eV": {"rev-vdW-DF2": 4.3, "r²SCAN+rVV10": 4.24, "optB88-vdW": 4.31, "RPBE": 4.07}, "largest_move_in_rev-vdW-DF2_in_Å": 0.2}, {"face": "(001), ending 2", "outer_planes_as_cut_with_their_depths_in_Å": "Al2 0.0; AlNb 2.2; Al2 4.3; AlNb 6.5", "cell_in_Å²": 14.8, "surface_energy_in_J/m²": {"rev-vdW-DF2": 1.93, "r²SCAN+rVV10": 2.18, "optB88-vdW": 1.81, "RPBE": 1.73}, "rev-vdW-DF2_at_the_Al-poor_and_rich_limits": [2.2, 1.66], "work_function_in_eV": {"rev-vdW-DF2": 4.41, "r²SCAN+rVV10": 4.33, "optB88-vdW": 4.42, "RPBE": 4.18}, "largest_move_in_rev-vdW-DF2_in_Å": 0.02}, {"face": "(101), ending 4", "outer_planes_as_cut_with_their_depths_in_Å": "Al 0.0; Al 0.9; Al 1.8; Nb 2.6", "cell_in_Å²": 18.1, "surface_energy_in_J/m²": {"rev-vdW-DF2": 1.93, "r²SCAN+rVV10": 2.21, "optB88-vdW": 1.8, "RPBE": 1.72}, "rev-vdW-DF2_at_the_Al-poor_and_rich_limits": [2.27, 1.6], "work_function_in_eV": {"rev-vdW-DF2": 4.75, "r²SCAN+rVV10": 4.75, "optB88-vdW": 4.75, "RPBE": 4.53}, "largest_move_in_rev-vdW-DF2_in_Å": 0.21}, {"face": "(213), ending 1", "outer_planes_as_cut_with_their_depths_in_Å": "Al 0.0; Al 0.4; Nb 0.7; Al 1.1", "cell_in_Å²": 43.1, "surface_energy_in_J/m²": {"rev-vdW-DF2": 1.97, "r²SCAN+rVV10": 2.17, "optB88-vdW": 1.84, "RPBE": 1.69}, "rev-vdW-DF2_at_the_Al-poor_and_rich_limits": [2.01, 1.92], "work_function_in_eV": {"rev-vdW-DF2": 4.3, "r²SCAN+rVV10": 4.24, "optB88-vdW": 4.31, "RPBE": 4.04}, "largest_move_in_rev-vdW-DF2_in_Å": 0.24, "magnetic_in": ["r²SCAN+rVV10"]}, {"face": "(101), ending 1", "outer_planes_as_cut_with_their_depths_in_Å": "Al 0.0; Al 0.9; Nb 1.8; Al 2.6", "cell_in_Å²": 18.1, "surface_energy_in_J/m²": {"rev-vdW-DF2": 2.0, "r²SCAN+rVV10": 2.21, "optB88-vdW": 1.87, "RPBE": 1.77}, "rev-vdW-DF2_at_the_Al-poor_and_rich_limits": [2.11, 1.89], "work_function_in_eV": {"rev-vdW-DF2": 3.98, "r²SCAN+rVV10": 3.89, "optB88-vdW": 4.01, "RPBE": 3.75}, "largest_move_in_rev-vdW-DF2_in_Å": 0.3, "magnetic_in": ["r²SCAN+rVV10"]}, {"face": "(213), ending 4", "outer_planes_as_cut_with_their_depths_in_Å": "Al 0.0; Al 0.4; Al 0.7; Nb 1.1", "cell_in_Å²": 43.1, "surface_energy_in_J/m²": {"rev-vdW-DF2": 2.0, "r²SCAN+rVV10": 2.22, "optB88-vdW": 1.87, "RPBE": 1.74}, "rev-vdW-DF2_at_the_Al-poor_and_rich_limits": [2.14, 1.86], "work_function_in_eV": {"rev-vdW-DF2": 4.4, "r²SCAN+rVV10": 4.33, "optB88-vdW": 4.4, "RPBE": 4.15}, "largest_move_in_rev-vdW-DF2_in_Å": 0.23}, {"face": "(103), ending 1", "outer_planes_as_cut_with_their_depths_in_Å": "Al 0.0; Al 0.6; Nb 1.2; Al 1.7", "cell_in_Å²": 27.6, "surface_energy_in_J/m²": {"rev-vdW-DF2": 2.13, "r²SCAN+rVV10": 2.39, "optB88-vdW": 1.99, "RPBE": 1.88}, "rev-vdW-DF2_at_the_Al-poor_and_rich_limits": [2.21, 2.06], "work_function_in_eV": {"rev-vdW-DF2": 4.51, "r²SCAN+rVV10": 4.48, "optB88-vdW": 4.52, "RPBE": 4.28}, "largest_move_in_rev-vdW-DF2_in_Å": 0.32}, {"face": "(100)", "outer_planes_as_cut_with_their_depths_in_Å": "Al3Nb 0.0; Al3Nb 1.9; Al3Nb 3.8; Al3Nb 5.8", "cell_in_Å²": 33.1, "surface_energy_in_J/m²": {"rev-vdW-DF2": 2.15, "r²SCAN+rVV10": 2.36, "optB88-vdW": 2.03, "RPBE": 1.86}, "work_function_in_eV": {"rev-vdW-DF2": 4.53, "r²SCAN+rVV10": 4.45, "optB88-vdW": 4.53, "RPBE": 4.25}, "largest_move_in_rev-vdW-DF2_in_Å": 0.1}, {"face": "(213), ending 2", "outer_planes_as_cut_with_their_depths_in_Å": "Al 0.0; Nb 0.4; Al 0.7; Al 1.1", "cell_in_Å²": 43.1, "surface_energy_in_J/m²": {"rev-vdW-DF2": 2.2, "r²SCAN+rVV10": 2.41, "optB88-vdW": 2.06, "RPBE": 1.9}, "rev-vdW-DF2_at_the_Al-poor_and_rich_limits": [2.15, 2.25], "work_function_in_eV": {"rev-vdW-DF2": 4.37, "r²SCAN+rVV10": 4.3, "optB88-vdW": 4.37, "RPBE": 4.1}, "largest_move_in_rev-vdW-DF2_in_Å": 0.22}, {"face": "(211), ending 1", "outer_planes_as_cut_with_their_depths_in_Å": "Al 0.0; Al 0.4; Nb 0.8; Al 1.3", "cell_in_Å²": 37.8, "surface_energy_in_J/m²": {"rev-vdW-DF2": 2.27, "r²SCAN+rVV10": 2.53, "optB88-vdW": 2.13, "RPBE": 2.02}, "rev-vdW-DF2_at_the_Al-poor_and_rich_limits": [2.33, 2.22], "work_function_in_eV": {"rev-vdW-DF2": 4.6, "r²SCAN+rVV10": 4.57, "optB88-vdW": 4.61, "RPBE": 4.35}, "largest_move_in_rev-vdW-DF2_in_Å": 0.15}, {"face": "(211), ending 2", "outer_planes_as_cut_with_their_depths_in_Å": "Al 0.0; Nb 0.4; Al 0.8; Al 1.3", "cell_in_Å²": 37.8, "surface_energy_in_J/m²": {"rev-vdW-DF2": 2.29, "r²SCAN+rVV10": 2.5, "optB88-vdW": 2.15, "RPBE": 1.98}, "rev-vdW-DF2_at_the_Al-poor_and_rich_limits": [2.24, 2.35], "work_function_in_eV": {"rev-vdW-DF2": 4.11, "r²SCAN+rVV10": 4.01, "optB88-vdW": 4.12, "RPBE": 3.82}, "largest_move_in_rev-vdW-DF2_in_Å": 0.18}, {"face": "(102)", "outer_planes_as_cut_with_their_depths_in_Å": "Al3Nb 0.0; Al3Nb 1.4; Al3Nb 2.9; Al3Nb 4.3", "cell_in_Å²": 44.4, "surface_energy_in_J/m²": {"rev-vdW-DF2": 2.37, "r²SCAN+rVV10": 2.58, "optB88-vdW": 2.23, "RPBE": 2.08}, "work_function_in_eV": {"rev-vdW-DF2": 4.26, "r²SCAN+rVV10": 4.16, "optB88-vdW": 4.27, "RPBE": 3.98}, "largest_move_in_rev-vdW-DF2_in_Å": 0.24, "magnetic_in": ["r²SCAN+rVV10"]}, {"face": "(001), ending 1", "outer_planes_as_cut_with_their_depths_in_Å": "AlNb 0.0; Al2 2.2; AlNb 4.3; Al2 6.5", "cell_in_Å²": 14.8, "surface_energy_in_J/m²": {"rev-vdW-DF2": 2.48, "r²SCAN+rVV10": 2.74, "optB88-vdW": 2.33, "RPBE": 2.13}, "rev-vdW-DF2_at_the_Al-poor_and_rich_limits": [2.21, 2.75], "work_function_in_eV": {"rev-vdW-DF2": 4.62, "r²SCAN+rVV10": 4.55, "optB88-vdW": 4.62, "RPBE": 4.32}, "largest_move_in_rev-vdW-DF2_in_Å": 0.3}, {"face": "(101), ending 2", "outer_planes_as_cut_with_their_depths_in_Å": "Al 0.0; Nb 0.9; Al 1.8; Al 2.6", "cell_in_Å²": 18.1, "surface_energy_in_J/m²": {"rev-vdW-DF2": 2.52, "r²SCAN+rVV10": 2.75, "optB88-vdW": 2.38, "RPBE": 2.23}, "rev-vdW-DF2_at_the_Al-poor_and_rich_limits": [2.41, 2.63], "work_function_in_eV": {"rev-vdW-DF2": 4.52, "r²SCAN+rVV10": 4.47, "optB88-vdW": 4.53, "RPBE": 4.23}, "largest_move_in_rev-vdW-DF2_in_Å": 0.1, "magnetic_in": ["r²SCAN+rVV10"]}, {"face": "(213), ending 3", "outer_planes_as_cut_with_their_depths_in_Å": "Nb 0.0; Al 0.4; Al 0.7; Al 1.1", "cell_in_Å²": 43.1, "surface_energy_in_J/m²": {"rev-vdW-DF2": 2.59, "r²SCAN+rVV10": 2.8, "optB88-vdW": 2.45, "RPBE": 2.24}, "rev-vdW-DF2_at_the_Al-poor_and_rich_limits": [2.45, 2.73], "work_function_in_eV": {"rev-vdW-DF2": 4.02, "r²SCAN+rVV10": 3.88, "optB88-vdW": 4.02, "RPBE": 3.69}, "largest_move_in_rev-vdW-DF2_in_Å": 0.18, "magnetic_in": ["r²SCAN+rVV10"]}, {"face": "(211), ending 3", "outer_planes_as_cut_with_their_depths_in_Å": "Nb 0.0; Al 0.4; Al 0.8; Al 1.3", "cell_in_Å²": 37.8, "surface_energy_in_J/m²": {"rev-vdW-DF2": 2.66, "r²SCAN+rVV10": 2.88, "optB88-vdW": 2.52, "RPBE": 2.32}, "rev-vdW-DF2_at_the_Al-poor_and_rich_limits": [2.5, 2.82], "work_function_in_eV": {"rev-vdW-DF2": 3.86, "r²SCAN+rVV10": 3.71, "optB88-vdW": 3.86, "RPBE": 3.52}, "largest_move_in_rev-vdW-DF2_in_Å": 0.2, "magnetic_in": ["r²SCAN+rVV10"]}, {"face": "(110), ending 1", "outer_planes_as_cut_with_their_depths_in_Å": "AlNb 0.0; Al2 1.4; AlNb 2.7; Al2 4.1", "cell_in_Å²": 23.4, "surface_energy_in_J/m²": {"rev-vdW-DF2": 2.71, "r²SCAN+rVV10": 2.95, "optB88-vdW": 2.56, "RPBE": 2.37}, "rev-vdW-DF2_at_the_Al-poor_and_rich_limits": [2.54, 2.88], "work_function_in_eV": {"rev-vdW-DF2": 4.37, "r²SCAN+rVV10": 4.26, "optB88-vdW": 4.38, "RPBE": 4.02}, "largest_move_in_rev-vdW-DF2_in_Å": 0.12}, {"face": "(103), ending 2", "outer_planes_as_cut_with_their_depths_in_Å": "Al 0.0; Nb 0.6; Al 1.2; Al 1.7", "cell_in_Å²": 27.6, "surface_energy_in_J/m²": {"rev-vdW-DF2": 2.71, "r²SCAN+rVV10": 2.94, "optB88-vdW": 2.56, "RPBE": 2.4}, "rev-vdW-DF2_at_the_Al-poor_and_rich_limits": [2.64, 2.78], "work_function_in_eV": {"rev-vdW-DF2": 4.49, "r²SCAN+rVV10": 4.45, "optB88-vdW": 4.5, "RPBE": 4.19}, "largest_move_in_rev-vdW-DF2_in_Å": 0.16, "magnetic_in": ["r²SCAN+rVV10"]}, {"face": "(103), ending 3", "outer_planes_as_cut_with_their_depths_in_Å": "Nb 0.0; Al 0.6; Al 1.2; Al 1.7", "cell_in_Å²": 27.6, "surface_energy_in_J/m²": {"rev-vdW-DF2": 2.96, "r²SCAN+rVV10": 3.16, "optB88-vdW": 2.8, "RPBE": 2.6}, "rev-vdW-DF2_at_the_Al-poor_and_rich_limits": [2.74, 3.17], "work_function_in_eV": {"rev-vdW-DF2": 3.77, "r²SCAN+rVV10": 3.54, "optB88-vdW": 3.77, "RPBE": 3.39}, "largest_move_in_rev-vdW-DF2_in_Å": 0.29, "largest_moment_in_rev-vdW-DF2_in_μB": 0.52, "magnetic_in": ["rev-vdW-DF2", "r²SCAN+rVV10", "optB88-vdW", "RPBE"]}, {"face": "(101), ending 3", "outer_planes_as_cut_with_their_depths_in_Å": "Nb 0.0; Al 0.9; Al 1.8; Al 2.6", "cell_in_Å²": 18.1, "surface_energy_in_J/m²": {"rev-vdW-DF2": 3.38, "r²SCAN+rVV10": 3.53, "optB88-vdW": 3.23, "RPBE": 2.97}, "rev-vdW-DF2_at_the_Al-poor_and_rich_limits": [3.05, 3.71], "work_function_in_eV": {"rev-vdW-DF2": 3.54, "r²SCAN+rVV10": 3.33, "optB88-vdW": 3.54, "RPBE": 3.12}, "largest_move_in_rev-vdW-DF2_in_Å": 0.16, "largest_moment_in_rev-vdW-DF2_in_μB": 0.6, "magnetic_in": ["rev-vdW-DF2", "r²SCAN+rVV10", "optB88-vdW", "RPBE"]}], "lowest": {"rev-vdW-DF2": "(110), ending 2", "r²SCAN+rVV10": "(110), ending 2", "optB88-vdW": "(110), ending 2", "RPBE": "(110), ending 2"}, "lowest_slab_in_rev-vdW-DF2": {"cell": {"a_Å": 5.096, "b_Å": 5.433, "c_Å": 27.0, "alpha": 90.0, "beta": 90.0, "gamma": 122.214}, "fractional_positions": "Al 0.5007 0.5001 0.2261; Al 0.5006 0.0000 0.2261; Al 0.0005 0.0001 0.2644; Nb 0.0007 0.5002 0.2723; Al 0.5003 0.0002 0.3237; Al 0.5004 0.5001 0.3237; Al 0.0007 0.5002 0.3729; Nb 0.0002 0.9999 0.3728; Al 0.5000 0.5000 0.4234; Al 0.5000 0.0000 0.4234; Al 0.0000 0.0000 0.4737; Nb 0.0000 0.5000 0.4737; Al 0.5000 0.0000 0.5240; Al 0.5000 0.5000 0.5240; Al 0.0004 0.4998 0.5746; Nb 0.9999 0.9996 0.5747; Al 0.5001 0.4995 0.6238; Al 0.4998 0.9995 0.6238; Al 0.9997 0.9991 0.6831; Nb 0.9997 0.4991 0.6751; Al 0.4996 0.9989 0.7214; Al 0.4997 0.4990 0.7214"}, "run_times": ["rev-vdW-DF2 relaxation of a slab, 23 runs (14 to 40 atoms): 13 to 159 s each on 16 vCPUs (AMD EPYC, Intel Xeon).", "rev-vdW-DF2 single point, with a search for lower electronic states, 23 runs (14 to 40 atoms): 30 to 493 s each on 16 vCPUs (AMD EPYC, Intel Xeon).", "r²SCAN+rVV10 single point, with a search for lower electronic states, 23 runs (14 to 40 atoms): 56 to 910 s each on 16 vCPUs (AMD EPYC, Intel Xeon).", "optB88-vdW single point, with a search for lower electronic states, 23 runs (14 to 40 atoms): 9 to 309 s each on 16 vCPUs (AMD EPYC, Intel Xeon).", "RPBE single point, with a search for lower electronic states, 23 runs (14 to 40 atoms): 6 to 64 s each on 16 vCPUs (AMD EPYC, Intel Xeon)."]}